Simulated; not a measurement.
{"series": "Ordered monolayers: R = 1H,1H,2H,2H-perfluorodecyl; bare Ti(0001); 2.69 molecules per nm²", "what_changes": "the head", "about": "These values are gathered from the members' own records, and the series may have further members that aren't given here. A pair of members is compared in the methods that have both. The methods disagree on it if two put it in opposite orders, each by more than any stated margin, and it's otherwise too close to tell if one is within that margin. Signs are counted likewise. A percentage is null where the mean size is within the margin. Agreement between methods doesn't show that they're right.", "quantities": [{"quantity": "the energy of the equation, per molecule, in eV", "methods_and_checks": ["Plane-wave PAW DFT in VASP 6.6.1, at 0 K with no vibrations. rev-vdW-DF2 relaxed the structures, and r²SCAN+rVV10, optB88-vdW and BEEF-vdW are single points on those. These calculations missed our marks against measured monolayers, as their changes of work function are off by 69 to 87%, mostly too negative, and their energies are unchecked. A second, harder search of 55 random layers found a packing over 0.1 eV lower for 3 of them, by up to 0.3 eV (16%). It moved their changes of work function, which depend strongly on the packing, by about 0.14 eV (12%) on average, and by up to 1.6 eV."], "members": [{"member": "R–COOH → RCOO* + ½ H₂", "note": "A carboxylate has bent over, and binds through its carbon too, with two single C–O bonds. Its dipole is unlike the upright form's. A run with spin in rev-vdW-DF2, on the relaxations' k-points, kept 2.9 μB a cell, which the values leave out.", "rev-vdW-DF2": -5.65, "r²SCAN+rVV10": -6.3, "optB88-vdW": -6.25, "BEEF-vdW": -5.22}, {"member": "R–NH₂ → RNH₂*", "note": "A run with spin in rev-vdW-DF2, on the relaxations' k-points, kept 2.9 μB a cell, which the values leave out.", "rev-vdW-DF2": -1.85, "r²SCAN+rVV10": -2.19, "optB88-vdW": -2.35, "BEEF-vdW": -1.75}, {"member": "R–PO(OH)₂ → RPO₃H* + ½ H₂", "note": "Another packing fell 2.60 eV a molecule lower in rev-vdW-DF2, as an acidic H went to a metal atom, or came free, so this layer may not last. A run with spin in rev-vdW-DF2, on the relaxations' k-points, kept 2.7 μB a cell, which the values leave out.", "rev-vdW-DF2": -4.74, "r²SCAN+rVV10": -5.4, "optB88-vdW": -5.34, "BEEF-vdW": -4.38}, {"member": "R–SH → RS* + ½ H₂", "note": "A run with spin in rev-vdW-DF2, on the relaxations' k-points, kept 2.5 μB a cell, which the values leave out.", "rev-vdW-DF2": -3.6, "r²SCAN+rVV10": -4.02, "optB88-vdW": -4.07, "BEEF-vdW": -3.44}], "agreement": {"margin": 0.1, "all methods": {"on_each_member's_sign": {"agree": 4, "disagree": 0}, "on_each_pair's_order": {"agree": 6, "disagree": 0}}, "r²SCAN+rVV10 against rev-vdW-DF2": {"on_each_member's_sign": {"agree": 4, "disagree": 0}, "on_each_pair's_order": {"agree": 6, "disagree": 0}, "mean_difference": -0.517, "mean_absolute_difference_as_percent_of_the_mean_size": 13.1, "mean_absolute_difference_in_changes_between_members_as_percent_of_their_mean_size": 9.5}, "optB88-vdW against rev-vdW-DF2": {"on_each_member's_sign": {"agree": 4, "disagree": 0}, "on_each_pair's_order": {"agree": 6, "disagree": 0}, "mean_difference": -0.542, "mean_absolute_difference_as_percent_of_the_mean_size": 13.7, "mean_absolute_difference_in_changes_between_members_as_percent_of_their_mean_size": 3.9}, "BEEF-vdW against rev-vdW-DF2": {"on_each_member's_sign": {"agree": 4, "disagree": 0}, "on_each_pair's_order": {"agree": 6, "disagree": 0}, "mean_difference": 0.263, "mean_absolute_difference_as_percent_of_the_mean_size": 6.6, "mean_absolute_difference_in_changes_between_members_as_percent_of_their_mean_size": 9.5}}}, {"quantity": "the change of work function, in eV", "methods_and_checks": ["Plane-wave PAW DFT in VASP 6.6.1, at 0 K with no vibrations. rev-vdW-DF2 relaxed the structures, and r²SCAN+rVV10, optB88-vdW and BEEF-vdW are single points on those. These calculations missed our marks against measured monolayers, as their changes of work function are off by 69 to 87%, mostly too negative, and their energies are unchecked. A second, harder search of 55 random layers found a packing over 0.1 eV lower for 3 of them, by up to 0.3 eV (16%). It moved their changes of work function, which depend strongly on the packing, by about 0.14 eV (12%) on average, and by up to 1.6 eV."], "members": [{"member": "R–COOH → RCOO* + ½ H₂", "note": "A carboxylate has bent over, and binds through its carbon too, with two single C–O bonds. Its dipole is unlike the upright form's. A run with spin in rev-vdW-DF2, on the relaxations' k-points, kept 2.9 μB a cell, which the values leave out.", "rev-vdW-DF2": -0.85, "r²SCAN+rVV10": -1.09, "optB88-vdW": -0.82, "BEEF-vdW": -0.76}, {"member": "R–NH₂ → RNH₂*", "note": "A run with spin in rev-vdW-DF2, on the relaxations' k-points, kept 2.9 μB a cell, which the values leave out.", "rev-vdW-DF2": -1.1, "r²SCAN+rVV10": -1.25, "optB88-vdW": -1.1, "BEEF-vdW": -1.03}, {"member": "R–PO(OH)₂ → RPO₃H* + ½ H₂", "note": "Another packing fell 2.60 eV a molecule lower in rev-vdW-DF2, as an acidic H went to a metal atom, or came free, so this layer may not last. A run with spin in rev-vdW-DF2, on the relaxations' k-points, kept 2.7 μB a cell, which the values leave out.", "rev-vdW-DF2": -0.92, "r²SCAN+rVV10": -1.11, "optB88-vdW": -0.91, "BEEF-vdW": -0.83}, {"member": "R–SH → RS* + ½ H₂", "note": "A run with spin in rev-vdW-DF2, on the relaxations' k-points, kept 2.5 μB a cell, which the values leave out.", "rev-vdW-DF2": -0.89, "r²SCAN+rVV10": -1.08, "optB88-vdW": -0.88, "BEEF-vdW": -0.8}], "agreement": {"margin": 0.3, "all methods": {"on_each_member's_sign": {"agree": 4, "disagree": 0}, "on_each_pair's_order": {"agree": 0, "disagree": 0, "too_close_to_tell": 6}}, "r²SCAN+rVV10 against rev-vdW-DF2": {"on_each_member's_sign": {"agree": 4, "disagree": 0}, "on_each_pair's_order": {"agree": 0, "disagree": 0, "too_close_to_tell": 6}, "mean_difference": -0.193, "mean_absolute_difference_as_percent_of_the_mean_size": 20.5, "mean_absolute_difference_in_changes_between_members_as_percent_of_their_mean_size": null}, "optB88-vdW against rev-vdW-DF2": {"on_each_member's_sign": {"agree": 4, "disagree": 0}, "on_each_pair's_order": {"agree": 0, "disagree": 0, "too_close_to_tell": 6}, "mean_difference": 0.0125, "mean_absolute_difference_as_percent_of_the_mean_size": 1.3, "mean_absolute_difference_in_changes_between_members_as_percent_of_their_mean_size": null}, "BEEF-vdW against rev-vdW-DF2": {"on_each_member's_sign": {"agree": 4, "disagree": 0}, "on_each_pair's_order": {"agree": 0, "disagree": 0, "too_close_to_tell": 6}, "mean_difference": 0.085, "mean_absolute_difference_as_percent_of_the_mean_size": 9.0, "mean_absolute_difference_in_changes_between_members_as_percent_of_their_mean_size": null}}}]}